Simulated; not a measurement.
{"title": "A surface atom takes a neighbour's end group (the surface: amorphous Si₃N₄ with 4.3 F and 4.3 NH per nm²; the site: 2; the atom's end groups: F₃; the atom's bonds to the solid: 1; the earlier steps: 2 × HF; the group that moves: F)", "sort": "a surface atom takes a neighbour's end group", "series": [{"series": "A surface atom takes a neighbour's end group (the atom's end groups: F₃; the atom's bonds to the solid: 1; the earlier steps: 2 × HF; the group that moves: F)", "what_changes": "the surface and its site", "here": "amorphous Si₃N₄ with 4.3 F and 4.3 NH per nm²; site 2; (*N)SiF₃"}], "method": "The structures were to be converged with r²SCAN+rVV10 on a slab, in VASP 6.6.1, after any search for them with a learned potential.", "no_result": "The potential found no product of an earlier step that holds together. ", "run_times": ["search for the lowest product with the learned potential PET-MAD and D3(BJ), 2 runs (97 atoms): 354 to 442 s each on 16 vCPUs (AMD EPYC, Intel Xeon)."]}